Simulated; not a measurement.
{"formula": "Sr3BiP", "space_group": "Pnma", "property": "band gap", "method": {"name": "HSE06, without phonons or spin–orbit coupling, but for the values that name the coupling", "program": "dft", "known_error": "In our tests on 56 compounds of Tl, Pb or Bi, HSE06 without spin–orbit coupling missed the measured gap by 0.5 eV on average, and was usually too wide."}, "notes": ["The change that spin–orbit coupling makes to the gap is from HSE06 made self-consistent with it.", "In our tests on 16 gaps under 4 eV, HSE06 with the coupling was 0.2 eV narrower than measured on average, and it can be 1 eV narrower in an ionic crystal."], "values": {"band_gap_eV": 1.2, "gap_type": "direct", "valence_top_at": "Γ", "conduction_bottom_at": "Γ", "least_direct_gap_eV": 1.2, "band_gap_with_spin_orbit_eV": 0.9, "least_direct_gap_with_spin_orbit_eV": 0.9}, "structure": {"cell": {"a": 8.311, "b": 11.267, "c": 7.872}, "sites": [["Sr", "4c", 0.043, 0.25, 0.1076], ["Sr", "8d", 0.1959, 0.0546, 0.6923], ["Bi", "4c", 0.4317, 0.25, 0.9802], ["P", "4a", 0, 0, 0]], "relaxed_in": "r²SCAN+rVV10", "starting_structure": "a guess, made by putting other elements into another crystal's structure, and relaxing or resizing it with learned potentials"}, "ground_state": {"method": "r²SCAN+rVV10", "program": "dft", "energy_above_hull_meV_per_atom": 0, "band_gap_eV": 1.09, "band_gap_with_spin_orbit_eV": 0.85, "magnetic_order": "none"}, "run_times": {"this_property": ["HSE06 single point with band energies (20 atoms, 3×3×3 k-mesh, bands at 7 k-points): 51 s on 32 vCPUs (AMD EPYC).", "HSE06 single point (20 atoms, 8 k-points): 19 s on 32 vCPUs (AMD EPYC).", "HSE06+SOC single point (20 atoms, 8 k-points): 80 s on 32 vCPUs (AMD EPYC).", "Together these used 80 vCPU-minutes."]}}